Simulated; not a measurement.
{"series": "Ordered monolayers: R–COOH → RCOO* + ½ H₂; bare Rh(111); 4.60 molecules per nm²", "what_changes": "the tail", "about": "These values are gathered from the members' own records, and the series may have further members that aren't given here. A pair of members is compared in the methods that have both. The methods disagree on it if two put it in opposite orders, each by more than any stated margin, and it's otherwise too close to tell if one is within that margin. Signs are counted likewise. A percentage is null where the mean size is within the margin. Agreement between methods doesn't show that they're right.", "quantities": [{"quantity": "the energy of the equation, per molecule, in eV", "methods_and_checks": ["Plane-wave PAW DFT in VASP 6.6.1, at 0 K with no vibrations. rev-vdW-DF2 relaxed the structures, and r²SCAN+rVV10, optB88-vdW and BEEF-vdW are single points on those. These calculations missed our marks against measured monolayers, as their changes of work function are off by 69 to 87%, mostly too negative, and their energies are unchecked. A second, harder search of 55 random layers found a packing over 0.1 eV lower for 3 of them, by up to 0.3 eV (16%). It moved their changes of work function, which depend strongly on the packing, by about 0.14 eV (12%) on average, and by up to 1.6 eV."], "members": [{"member": "R = ethyl", "rev-vdW-DF2": -1.03, "r²SCAN+rVV10": -1.23, "optB88-vdW": -1.2, "BEEF-vdW": -0.67}, {"member": "R = butyl", "rev-vdW-DF2": -1.15, "r²SCAN+rVV10": -1.33, "optB88-vdW": -1.38, "BEEF-vdW": -0.76}, {"member": "R = phenyl", "note": "This layer is overcrowded: in rev-vdW-DF2 that of 3.22 per nm², at -1.75 eV a molecule, is lower even per area.", "rev-vdW-DF2": -1.18, "r²SCAN+rVV10": -1.4, "optB88-vdW": -1.4, "BEEF-vdW": -0.73}, {"member": "R = benzyl", "note": "This layer is overcrowded: in rev-vdW-DF2 that of 3.22 per nm², at -1.95 eV a molecule, is lower even per area.", "rev-vdW-DF2": -1.15, "r²SCAN+rVV10": -1.4, "optB88-vdW": -1.41, "BEEF-vdW": -0.56}, {"member": "R = octyl", "rev-vdW-DF2": -1.44, "r²SCAN+rVV10": -1.64, "optB88-vdW": -1.81, "BEEF-vdW": -0.97}, {"member": "R = 11-aminoundecyl", "rev-vdW-DF2": -1.79, "r²SCAN+rVV10": -2.01, "optB88-vdW": -2.28, "BEEF-vdW": -1.25}, {"member": "R = 11-hydroxyundecyl", "rev-vdW-DF2": -1.77, "r²SCAN+rVV10": -1.99, "optB88-vdW": -2.26, "BEEF-vdW": -1.26}, {"member": "R = undec-10-enyl", "rev-vdW-DF2": -1.68, "r²SCAN+rVV10": -1.9, "optB88-vdW": -2.14, "BEEF-vdW": -1.14}, {"member": "R = undecyl", "rev-vdW-DF2": -1.68, "r²SCAN+rVV10": -1.89, "optB88-vdW": -2.15, "BEEF-vdW": -1.21}, {"member": "R = 12,12,12-trifluorododecyl", "rev-vdW-DF2": -1.78, "r²SCAN+rVV10": -2.01, "optB88-vdW": -2.31, "BEEF-vdW": -1.4}, {"member": "R = biphenyl-4-yl", "rev-vdW-DF2": -1.51, "r²SCAN+rVV10": -1.74, "optB88-vdW": -1.87, "BEEF-vdW": -0.97}], "agreement": {"margin": 0.1, "all methods": {"on_each_member's_sign": {"agree": 11, "disagree": 0}, "on_each_pair's_order": {"agree": 39, "disagree": 1, "too_close_to_tell": 15}}, "r²SCAN+rVV10 against rev-vdW-DF2": {"on_each_member's_sign": {"agree": 11, "disagree": 0}, "on_each_pair's_order": {"agree": 42, "disagree": 0, "too_close_to_tell": 13}, "mean_difference": -0.216, "mean_absolute_difference_as_percent_of_the_mean_size": 14.7, "mean_absolute_difference_in_changes_between_members_as_percent_of_their_mean_size": 6.2}, "optB88-vdW against rev-vdW-DF2": {"on_each_member's_sign": {"agree": 11, "disagree": 0}, "on_each_pair's_order": {"agree": 43, "disagree": 0, "too_close_to_tell": 12}, "mean_difference": -0.368, "mean_absolute_difference_as_percent_of_the_mean_size": 25.1, "mean_absolute_difference_in_changes_between_members_as_percent_of_their_mean_size": 44.4}, "BEEF-vdW against rev-vdW-DF2": {"on_each_member's_sign": {"agree": 11, "disagree": 0}, "on_each_pair's_order": {"agree": 39, "disagree": 1, "too_close_to_tell": 15}, "mean_difference": 0.476, "mean_absolute_difference_as_percent_of_the_mean_size": 32.4, "mean_absolute_difference_in_changes_between_members_as_percent_of_their_mean_size": 26.1}}}, {"quantity": "the change of work function, in eV", "methods_and_checks": ["Plane-wave PAW DFT in VASP 6.6.1, at 0 K with no vibrations. rev-vdW-DF2 relaxed the structures, and r²SCAN+rVV10, optB88-vdW and BEEF-vdW are single points on those. These calculations missed our marks against measured monolayers, as their changes of work function are off by 69 to 87%, mostly too negative, and their energies are unchecked. A second, harder search of 55 random layers found a packing over 0.1 eV lower for 3 of them, by up to 0.3 eV (16%). It moved their changes of work function, which depend strongly on the packing, by about 0.14 eV (12%) on average, and by up to 1.6 eV."], "members": [{"member": "R = ethyl", "rev-vdW-DF2": -1.61, "r²SCAN+rVV10": -1.54, "optB88-vdW": -1.55, "BEEF-vdW": -1.4}, {"member": "R = butyl", "rev-vdW-DF2": -1.66, "r²SCAN+rVV10": -1.59, "optB88-vdW": -1.62, "BEEF-vdW": -1.46}, {"member": "R = phenyl", "note": "This layer is overcrowded: in rev-vdW-DF2 that of 3.22 per nm², at -1.75 eV a molecule, is lower even per area.", "rev-vdW-DF2": -1.87, "r²SCAN+rVV10": -1.82, "optB88-vdW": -1.82, "BEEF-vdW": -1.69}, {"member": "R = benzyl", "note": "This layer is overcrowded: in rev-vdW-DF2 that of 3.22 per nm², at -1.95 eV a molecule, is lower even per area.", "rev-vdW-DF2": -1.49, "r²SCAN+rVV10": -1.43, "optB88-vdW": -1.44, "BEEF-vdW": -1.29}, {"member": "R = octyl", "rev-vdW-DF2": -1.65, "r²SCAN+rVV10": -1.58, "optB88-vdW": -1.6, "BEEF-vdW": -1.44}, {"member": "R = 11-aminoundecyl", "rev-vdW-DF2": -2.32, "r²SCAN+rVV10": -2.27, "optB88-vdW": -2.26, "BEEF-vdW": -2.07}, {"member": "R = 11-hydroxyundecyl", "rev-vdW-DF2": -2.2, "r²SCAN+rVV10": -2.15, "optB88-vdW": -2.14, "BEEF-vdW": -1.96}, {"member": "R = undec-10-enyl", "rev-vdW-DF2": -1.31, "r²SCAN+rVV10": -1.23, "optB88-vdW": -1.27, "BEEF-vdW": -1.09}, {"member": "R = undecyl", "rev-vdW-DF2": -1.55, "r²SCAN+rVV10": -1.48, "optB88-vdW": -1.5, "BEEF-vdW": -1.32}, {"member": "R = 12,12,12-trifluorododecyl", "rev-vdW-DF2": 0.05, "r²SCAN+rVV10": 0.13, "optB88-vdW": 0.11, "BEEF-vdW": 0.29}, {"member": "R = biphenyl-4-yl", "rev-vdW-DF2": -1.95, "r²SCAN+rVV10": -1.9, "optB88-vdW": -1.9, "BEEF-vdW": -1.76}], "agreement": {"margin": 0.3, "all methods": {"on_each_member's_sign": {"agree": 10, "disagree": 0, "too_close_to_tell": 1}, "on_each_pair's_order": {"agree": 33, "disagree": 0, "too_close_to_tell": 22}}, "r²SCAN+rVV10 against rev-vdW-DF2": {"on_each_member's_sign": {"agree": 10, "disagree": 0, "too_close_to_tell": 1}, "on_each_pair's_order": {"agree": 34, "disagree": 0, "too_close_to_tell": 21}, "mean_difference": 0.0636, "mean_absolute_difference_as_percent_of_the_mean_size": 4.0, "mean_absolute_difference_in_changes_between_members_as_percent_of_their_mean_size": 2.2}, "optB88-vdW against rev-vdW-DF2": {"on_each_member's_sign": {"agree": 10, "disagree": 0, "too_close_to_tell": 1}, "on_each_pair's_order": {"agree": 34, "disagree": 0, "too_close_to_tell": 21}, "mean_difference": 0.0518, "mean_absolute_difference_as_percent_of_the_mean_size": 3.2, "mean_absolute_difference_in_changes_between_members_as_percent_of_their_mean_size": 1.3}, "BEEF-vdW against rev-vdW-DF2": {"on_each_member's_sign": {"agree": 10, "disagree": 0, "too_close_to_tell": 1}, "on_each_pair's_order": {"agree": 33, "disagree": 0, "too_close_to_tell": 22}, "mean_difference": 0.215, "mean_absolute_difference_as_percent_of_the_mean_size": 13.4, "mean_absolute_difference_in_changes_between_members_as_percent_of_their_mean_size": 4.2}}}]}